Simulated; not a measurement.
{"reaction": "SiH2Cl2 + GeH2 → GeH2ClSiH2Cl", "what": "Insertion in the gas: GeH2 inserts into the Si–Cl bond.", "about": "One reaction of two uncharged molecules in the gas. The first is a precursor for atomic layer or chemical vapour deposition, a fragment of one or the product of its earlier exchanges, and the other a co-reactant, etchant, by-product or radical that it may meet. Such reactions run where doses overlap, and are only analogues of those on a surface. The reaction was listed by rule, so the same pair may react faster in another way, and its molecules may never have been made. Each is taken as a monomer, though some, such as BH3 and many of Al's, dimerise. Formulas show which atoms are joined, and no multiple bonds.", "method": {"program": "PySCF 2.15.1, in Gaussian basis sets with density fitting. Elements beyond Kr have scalar-relativistic core potentials, and lighter ones no relativity.", "search": "The learned potential OrbMol-v2 searched each molecule's shapes, conformers and spins. It sought the path from random guesses with the bonds half made, and by drawing the free molecules together, and followed each saddle down on both sides. Isomers of one complex are taken to interconvert freely.", "structures": "The lowest few forms of each molecule and the lowest path's saddles were relaxed in ωB97X-D3(BJ), in def2-TZVP with def2-SVP on C and H. So were that path's intermediates, and the reactants' complex and the deepest one where the potential binds them by over 34 kJ/mol, in one whole spin. That functional also gave the harmonic vibrations (by finite differences), the dipoles, the Mayer bond orders and the Hirshfeld charges, whose free atoms are spherical, spin-restricted Hartree–Fock ones.", "energies": "Single points on those structures in def2-TZVPD, with no counterpoise correction. ωB97M-V is the main method, and each molecule has the spin that is lowest in it. Open shells are unrestricted, and so is a singlet saddle, pair's complex or molecule with a partly filled d shell, where ωB97X-D3(BJ) finds that lower. Those states were tested for stability only in that functional, from which the others start. The d⁰ molecules of Cr, Ru and Os were tested too, unless a doubt says otherwise, but are taken as open shells only where all four functionals prefer that by 8 kJ/mol or more, since exact exchange favours it. Other singlet molecules are restricted and untested. r²SCAN has no exact exchange, and usually puts barriers too low. Spin–orbit coupling is left out, but for the levels of free O, OH and halogen atoms, which are from separate first-order PBE0 runs in our DFT code.", "CCSD(T)": "On restricted Hartree–Fock orbitals with a frozen core, in def2-TZVPP, plus MP2's change on going to def2-QZVPP. It isn't extrapolated to a complete basis. Transition metals' outer s and p shells, and the d shells of Ga to Br and In to I, are correlated in these valence bases with no counterpoise correction, which overbinds their saddles and complexes (by up to 26 kJ/mol, or 39%, in a few tests in MP2).", "thermal_terms": "Ideal gases at 1 bar, of rigid rotors with unscaled harmonic vibrations, each in one conformer. The entropy of modes under about 100 cm⁻¹ is damped by Grimme's formula. All the methods share these terms.", "rates": "Transition-state theory from the free reactants over each saddle, with Eckart's tunnelling. That is in series with their meeting, as hard spheres 5 Å across, and with the products' parting, by detailed balance with such a meeting (or for a single product, with its falling apart at kT/h). They're forward rates, in the limit of high pressure, with any complex in a steady state. An error of 10 kJ/mol changes one eightfold at 300 °C. The shared entropies' error can be tenfold too, and isn't in the spread."}, "known_errors": ["Against measurements on small molecules, ωB97M-V missed three of our five marks. Its reaction enthalpies are off by 7 kJ/mol on average (8%) in 27 cases with no transition metal, which passed, and by 20 (24%) in 14 with one, which missed. Its 16 rates of abstraction are off threefold on average, which passed. Its 12 other rates are off twentyfold, and their changes between like cases by 106%, which missed. The worst are its only two of transition metals: Ti(NMe2)4 with NH3 is ten million times too slow, for no known reason, and Fe(CO)4 with H2, which changes spin, 20,000 times too fast. Its 20 activation energies are off by 7 kJ/mol (42%), which missed. In that order CCSD(T), which lacks that Ti case, is off by 6%, 16%, elevenfold, eightfold and 21%. Four more cases have no calculated rate. Nearly all the rates are of silanes and germanes, and none is of Mo, W, Ru, Rh or Ir, nor of an exchange between centres, a silylation, an addition to an oxo or a transfer of O.", "In 47 random cases with a rate, most of them small, a separate search from other random starts gave one over ten times higher in 1 (2%), by 300,000 times, and over ten times lower in 2.", "DFT refines only the potential's lowest saddle for a stage, unless that fails. "], "molecules": {"SiH2Cl2": {"spin": "singlet", "reacting_bonds": ["Si–Cl 2.04 Å, order 1.18"], "charges_e": ["Si +0.35"], "dipole_D": 1.23, "symmetry_number": 2}, "GeH2": {"spin": "singlet", "dipole_D": 0.05, "symmetry_number": 2}, "GeH2ClSiH2Cl": {"spin": "singlet", "reacting_bonds": ["Si–Ge 2.36 Å, order 0.93", "Ge–Cl 2.16 Å, order 0.98"], "charges_e": ["Si +0.26", "Ge +0.25"], "dipole_D": 0.87, "symmetry_number": 1}}, "the_parted_bond_in_the_product": "Si–Cl 3.57 Å, order 0.04", "reaction_enthalpy_at_298_K_kJ_mol": {"ωB97M-V": -136.5, "PW6B95-D3(BJ)": -144.1, "PBE0-D3(BJ)": -161.2, "r²SCAN-D4": -161.7, "CCSD(T)": -146.5, "range": "25.2 kJ/mol, 17% of their mean size", "signs": "agree"}, "of_which_zero_point_kJ_mol": 12.9, "reaction_entropy_at_298_K_J_mol_K": -147.4, "ωB97M-V_reaction_free_energy_at_1_bar_kJ_mol": {"100 °C": -80.9, "200 °C": -65.4, "300 °C": -49.9, "400 °C": -34.5}, "paths": [{"whole_spin": "singlet", "tries": 192, "path": "The lowest found. A lower one may exist.", "stages": [{"saddle_between": "the reactants' complex and the product, by descents in DFT", "imaginary_mode_cm-1": "164i", "enthalpy_over_the_free_reactants_at_298_K_kJ_mol": {"ωB97M-V": 9.3, "PW6B95-D3(BJ)": -3.8, "PBE0-D3(BJ)": -12.7, "r²SCAN-D4": -15.6, "CCSD(T)": 9.3, "range": "24.9 kJ/mol, 246% of their mean size", "signs": "differ"}, "of_which_zero_point_kJ_mol": 9.4, "entropy_at_298_K_J_mol_K": -151.4, "parting": ["Si–Cl 2.20 Å, order 0.81"], "forming": ["Si–Ge 2.62 Å, order 0.55", "Ge–Cl 2.46 Å, order 0.46"], "charge_on_the_first_reactants_atoms_e": -0.03, "structure_Å": "Cl 0.00 0.00 0.00; Si 1.31 0.48 -1.52; H 2.47 -0.41 -1.73; H 1.85 1.74 -0.97; Cl 0.65 1.46 -3.38; Ge -0.06 -0.90 -3.27; H 0.47 -1.30 -4.68; H -1.57 -0.64 -3.56"}], "lowest_complexes_found": [{"what": "the reactants' complex", "enthalpy_over_the_free_reactants_at_298_K_kJ_mol": {"ωB97M-V": -33.9, "PW6B95-D3(BJ)": -39.2, "PBE0-D3(BJ)": -41.8, "r²SCAN-D4": -42.3, "range": "8.4 kJ/mol, 21% of their mean size", "signs": "agree"}, "entropy_at_298_K_J_mol_K": -135.4, "parting": ["Si–Cl 2.08 Å, order 1.00"], "forming": ["Si–Ge 3.41 Å, order 0.09", "Ge–Cl 2.63 Å, order 0.30"], "charge_on_the_first_reactants_atoms_e": 0.12}]}], "rates": {"°C": [100, 200, 300, 400], "log10_rate_constant_cm3_per_molecule_and_s": {"ωB97M-V": [-15.6, -15.2, -14.9, -14.6], "PW6B95-D3(BJ)": [-14.0, -13.9, -13.8, -13.7], "PBE0-D3(BJ)": [-12.6, -12.8, -12.9, -12.9], "r²SCAN-D4": [-12.2, -12.4, -12.6, -12.7], "CCSD(T)": [-15.6, -15.2, -14.9, -14.6], "range": [3.4, 2.8, 2.3, 1.9]}, "ωB97M-V_log10_chance_per_collision": [-6.2, -5.8, -5.5, -5.3], "ωB97M-V_limited_at_300_°C_by": "a saddle", "ωB97M-V_tunnelling_factor_at_the_highest_saddle": [1.0, 1.0, 1.0, 1.0]}, "doubts": ["A single product has to lose its energy in collisions, so at a reactor's low pressure the rate can be far lower, or the product may fall apart in another way."], "run_times": ["search over shapes, conformers and spins, with the learned potential OrbMol-v2, 3 runs (3 to 8 atoms): 9 to 22 s each on 4 vCPUs (AMD EPYC, Intel Xeon).", "ωB97X-D3(BJ) relaxations and vibrations, and single points in four functionals, in PySCF, 2 runs (3 to 5 atoms): 19 to 66 s each on 4 vCPUs (AMD EPYC).", "ωB97X-D3(BJ) relaxations and vibrations, and single points in four functionals, in PySCF (8 atoms): 218 s on 8 vCPUs (Intel Xeon).", "search for a reaction's path, with the learned potential OrbMol-v2, 2 runs (8 atoms): 176 to 178 s each on 16 vCPUs (AMD EPYC, Intel Xeon).", "ωB97X-D3(BJ) saddle search and vibrations, and single points in four functionals, in PySCF (8 atoms): 554 s on 8 vCPUs (AMD EPYC).", "ωB97X-D3(BJ) relaxation of a complex, its vibrations, and single points in four functionals, in PySCF (8 atoms): 238 s on 8 vCPUs (AMD EPYC).", "CCSD(T) in a triple-zeta basis, and MP2 in that and a quadruple-zeta one, in PySCF, 2 runs (8 atoms): 337 to 368 s each on 8 vCPUs (AMD EPYC).", "CCSD(T) in a triple-zeta basis, and MP2 in that and a quadruple-zeta one, in PySCF, 2 runs (3 to 5 atoms): 7 to 63 s each on 4 vCPUs (AMD EPYC)."]}